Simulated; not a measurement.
{"reaction": "Cu(P(CH3)3)(acac) + O → Cu(P(CH2)(CH3)2)(acac) + OH", "what": "Abstraction in the gas: O takes H from C.", "abbreviations": {"acac": "acetylacetonate, C5H7O2"}, "about": "One reaction of two uncharged molecules in the gas. The first is a precursor for atomic layer or chemical vapour deposition, a fragment of one or the product of its earlier exchanges, and the other a co-reactant, etchant, by-product or radical that it may meet. Such reactions run where doses overlap, and are only analogues of those on a surface. The reaction was listed by rule, so the same pair may react faster in another way, and its molecules may never have been made. Each is taken as a monomer, though some, such as BH3 and many of Al's, dimerise. Formulas show which atoms are joined, and no multiple bonds.", "method": {"program": "PySCF 2.15.1, in Gaussian basis sets with density fitting. Elements beyond Kr have scalar-relativistic core potentials, and lighter ones no relativity.", "search": "The learned potential OrbMol-v2 searched each molecule's shapes, conformers and spins. It sought the path from random guesses with the bonds half made, and by drawing the free molecules together, and followed each saddle down on both sides. Isomers of one complex are taken to interconvert freely.", "structures": "The lowest few forms of each molecule and the lowest path's saddles were relaxed in ωB97X-D3(BJ), in def2-TZVP with def2-SVP on C and H. So were that path's intermediates, and the reactants' complex and the deepest one where the potential binds them by over 34 kJ/mol, in one whole spin. That functional also gave the harmonic vibrations (by finite differences), the dipoles, the Mayer bond orders and the Hirshfeld charges, whose free atoms are spherical, spin-restricted Hartree–Fock ones.", "energies": "Single points on those structures in def2-TZVPD, with no counterpoise correction. ωB97M-V is the main method, and each molecule has the spin that is lowest in it. Open shells are unrestricted, and so is a singlet saddle, pair's complex or molecule with a partly filled d shell, where ωB97X-D3(BJ) finds that lower. Those states were tested for stability only in that functional, from which the others start. The d⁰ molecules of Cr, Ru and Os were tested too, unless a doubt says otherwise, but are taken as open shells only where all four functionals prefer that by 8 kJ/mol or more, since exact exchange favours it. Other singlet molecules are restricted and untested. r²SCAN has no exact exchange, and usually puts barriers too low. Spin–orbit coupling is left out, but for the levels of free O, OH and halogen atoms, which are from separate first-order PBE0 runs in our DFT code.", "thermal_terms": "Ideal gases at 1 bar, of rigid rotors with unscaled harmonic vibrations, each in one conformer. The entropy of modes under about 100 cm⁻¹ is damped by Grimme's formula. All the methods share these terms.", "rates": "Transition-state theory from the free reactants over each saddle, with Eckart's tunnelling. That is in series with their meeting, as hard spheres 5 Å across, and with the products' parting, by detailed balance with such a meeting (or for a single product, with its falling apart at kT/h). They're forward rates, in the limit of high pressure, with any complex in a steady state. An error of 10 kJ/mol changes one eightfold at 300 °C. The shared entropies' error can be tenfold too, and isn't in the spread."}, "known_errors": ["Against measurements on small molecules, ωB97M-V missed three of our five marks. Its reaction enthalpies are off by 7 kJ/mol on average (8%) in 27 cases with no transition metal, which passed, and by 20 (24%) in 14 with one, which missed. Its 16 rates of abstraction are off threefold on average, which passed. Its 12 other rates are off twentyfold, and their changes between like cases by 106%, which missed. The worst are its only two of transition metals: Ti(NMe2)4 with NH3 is ten million times too slow, for no known reason, and Fe(CO)4 with H2, which changes spin, 20,000 times too fast. Its 20 activation energies are off by 7 kJ/mol (42%), which missed. In that order CCSD(T), which lacks that Ti case, is off by 6%, 16%, elevenfold, eightfold and 21%. Four more cases have no calculated rate. Nearly all the rates are of silanes and germanes, and none is of Mo, W, Ru, Rh or Ir, nor of an exchange between centres, a silylation, an addition to an oxo or a transfer of O.", "In 47 random cases with a rate, most of them small, a separate search from other random starts gave one over ten times higher in 1 (2%), by 300,000 times, and over ten times lower in 2.", "DFT refines only the potential's lowest saddle for a stage, unless that fails. "], "molecules": {"Cu(P(CH3)3)(acac)": {"spin": "singlet", "reacting_bonds": ["C–H 1.10 Å, order 0.94"], "charges_e": ["Cu +0.29", "C -0.17"], "dipole_D": 3.92, "symmetry_number": 1}, "O": {"spin": "triplet", "dipole_D": 0.0, "symmetry_number": 1}, "Cu(P(CH2)(CH3)2)(acac)": {"spin": "doublet", "charges_e": ["Cu +0.46"], "dipole_D": 2.29, "symmetry_number": 1}, "OH": {"spin": "doublet", "reacting_bonds": ["O–H 0.98 Å, order 0.99"], "charges_e": ["O -0.17"], "dipole_D": 1.75, "symmetry_number": 1}}, "reaction_enthalpy_at_298_K_kJ_mol": {"ωB97M-V": -12.0, "PW6B95-D3(BJ)": -22.8, "PBE0-D3(BJ)": -24.1, "r²SCAN-D4": -47.2, "range": "35.2 kJ/mol, 133% of their mean size", "signs": "agree"}, "of_which_zero_point_kJ_mol": -11.5, "reaction_entropy_at_298_K_J_mol_K": 19.4, "ωB97M-V_reaction_free_energy_at_1_bar_kJ_mol": {"100 °C": -19.3, "200 °C": -21.2, "300 °C": -23.2, "400 °C": -25.2}, "paths": [{"whole_spin": "triplet", "tries": 224, "path": "The lowest found. A lower one may exist.", "stages": [{"saddle_between": "the reactants' complex and the products' complex, by descents on the potential, whose saddle is like this one", "imaginary_mode_cm-1": "1948i", "enthalpy_over_the_free_reactants_at_298_K_kJ_mol": {"ωB97M-V": -107.6, "PW6B95-D3(BJ)": -122.5, "PBE0-D3(BJ)": -130.1, "r²SCAN-D4": -168.4, "range": "60.8 kJ/mol, 46% of their mean size", "signs": "agree"}, "of_which_zero_point_kJ_mol": -10.8, "entropy_at_298_K_J_mol_K": -143.0, "parting": ["C–H 1.35 Å, order 0.49"], "forming": ["O–H 1.17 Å, order 0.51"], "other_bonds_between_the_two": ["Cu–O 1.89 Å, order 0.75", "C–O 2.42 Å, order 0.13"], "charge_on_the_first_reactants_atoms_e": 0.4, "spin_on_them": 1.3, "structure_Å": "Cu 0.00 0.00 0.00; C 0.70 -3.96 -1.39; H 0.37 -3.80 -2.43; H 0.37 -4.95 -1.05; H 1.80 -3.91 -1.39; C 0.16 -2.84 -0.54; O 0.51 -1.68 -0.88; C -0.68 -3.15 0.56; H -0.91 -4.20 0.74; C -1.24 -2.20 1.42; C -2.12 -2.66 2.56; H -1.69 -2.30 3.51; H -2.23 -3.75 2.60; H -3.11 -2.19 2.46; O -1.08 -0.94 1.34; C 0.90 2.48 2.08; H 0.88 3.55 2.36; H 1.87 2.24 1.63; H 0.77 1.87 2.99; P -0.40 2.08 0.88; C -1.93 2.65 1.66; H -1.86 3.70 1.98; H -2.76 2.54 0.95; H -2.14 2.02 2.54; C -0.02 3.08 -0.55; H -0.85 3.18 -1.26; H 0.55 4.01 -0.40; H 0.78 2.15 -1.13; O 1.09 1.02 -1.16"}], "lowest_complexes_found": [{"what": "the products' complex", "enthalpy_over_the_free_reactants_at_298_K_kJ_mol": {"ωB97M-V": -193.6, "PW6B95-D3(BJ)": -200.1, "PBE0-D3(BJ)": -203.9, "r²SCAN-D4": -236.8, "range": "43.2 kJ/mol, 21% of their mean size", "signs": "agree"}, "entropy_at_298_K_J_mol_K": -120.0, "parting": ["C–H 4.08 Å, order 0.00"], "forming": ["O–H 0.96 Å, order 0.96"], "other_bonds_between_the_two": ["Cu–O 1.86 Å, order 0.87"], "charge_on_the_first_reactants_atoms_e": 0.5, "spin_on_them": 1.85}, {"what": "the reactants' complex", "enthalpy_over_the_free_reactants_at_298_K_kJ_mol": {"ωB97M-V": -160.3, "PW6B95-D3(BJ)": -166.7, "PBE0-D3(BJ)": -169.0, "r²SCAN-D4": -200.7, "range": "40.4 kJ/mol, 23% of their mean size", "signs": "agree"}, "entropy_at_298_K_J_mol_K": -119.2, "parting": ["C–H 1.10 Å, order 0.93"], "forming": ["O–H 2.62 Å, order 0.00"], "other_bonds_between_the_two": ["Cu–O 1.83 Å, order 0.86"], "charge_on_the_first_reactants_atoms_e": 0.4, "spin_on_them": 0.91}]}], "rates": {"°C": [100, 200, 300, 400], "log10_rate_constant_cm3_per_molecule_and_s": {"ωB97M-V": [-9.2, -9.2, -9.2, -9.1], "PW6B95-D3(BJ)": [-9.2, -9.2, -9.2, -9.1], "PBE0-D3(BJ)": [-9.2, -9.2, -9.2, -9.1], "r²SCAN-D4": [-9.2, -9.2, -9.2, -9.1], "range": [0.0, 0.0, 0.0, 0.0]}, "ωB97M-V_log10_chance_per_collision": [0.0, 0.0, 0.0, 0.0], "ωB97M-V_limited_at_300_°C_by": "the reactants' meeting, so this is only a ceiling, and the need to line up can make the real rate far lower", "ωB97M-V_tunnelling_factor_at_the_highest_saddle": [1.0, 1.0, 1.0, 1.0]}, "doubts": ["Some of these results are doubtful; see the notes after them."], "notes_on_the_results": {"doubts": ["Its highest saddle lies below the free reactants in electronic energy, where transition-state theory overstates the rate. No barrier was sought on the way into the complex before it.", "At 100 °C and 1 bar a complex's free energy in ωB97M-V is 129 kJ/mol under both the free reactants' and the products'. So once collisions have cooled it the pair can be held there, and the products may come far more slowly than this rate, which counts only free reactants."]}, "run_times": ["search over shapes, conformers and spins, with the learned potential OrbMol-v2, 2 runs (27 to 28 atoms): 76 to 117 s each on 16 vCPUs (AMD EPYC).", "ωB97X-D3(BJ) relaxations and vibrations, and single points in four functionals, in PySCF, 2 runs (27 to 28 atoms): 3,054 to 5,138 s each on 16 vCPUs (AMD EPYC).", "ωB97X-D3(BJ) relaxations and vibrations, and single points in four functionals, in PySCF, 2 runs (1 to 2 atoms): 5 to 7 s each on 4 vCPUs (AMD EPYC).", "search over shapes, conformers and spins, with the learned potential OrbMol-v2 (2 atoms): 9 s on 4 vCPUs (Intel Xeon).", "search for a reaction's path, with the learned potential OrbMol-v2, 2 runs (29 atoms): 798 to 931 s each on 16 vCPUs (AMD EPYC).", "ωB97X-D3(BJ) saddle search and vibrations, and single points in four functionals, in PySCF (29 atoms): 6,878 s on 16 vCPUs (Intel Xeon).", "ωB97X-D3(BJ) relaxation of a complex, its vibrations, and single points in four functionals, in PySCF, 2 runs (29 atoms): 8,167 to 11,653 s each on 16 vCPUs (AMD EPYC, Intel Xeon)."]}